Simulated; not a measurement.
{"material": "P4/mmm MnPt(110) on F-43m BN(110)", "family": "metals on semiconductors and insulators", "design": {"substrate": "BN F-43m", "film": "MnPt", "fit": 1}, "method": "One abrupt interface between two stoichiometric slabs in vacuum, at 0 K, with the film strained to the substrate. Indices are on the axes of each space group's standard setting. Each crystal was relaxed beforehand in r²SCAN+rVV10 in VASP. The learned potential PET-MAD ranked its faces and endings, and with D3 chose the arrangement, and but for magnetic metals and some other magnets set the film's thinning and inner displacements and each slab's far face, which DFT holds as they are. r²SCAN+rVV10 in our DFT code (PAW, 480 eV, dipole correction) relaxed up to 6 Å on each side of the interface, and the same atoms of each slab alone, for up to three pairs of endings. The values are those of the pair with the highest work of separation less the cost of its two cuts, which is the potential's less what the bare slabs gain in DFT. Band edges are those of the unstrained bulk crystals in HSE06, plus any spin–orbit shift from r²SCAN in VASP, lined up by the atoms' potentials in each slab's middle, and followed to the interface along any field there.", "check_against_measurements": {"summary": "The barriers were compared with published measurements on 249 pairs, whatever face was measured and with a pair's two barriers related by its measured gap, and were 0.45 eV off for electrons and 0.53 for holes (root mean square), with the largest misses on wide gaps. Their differences between two substrates under one metal beat predicting none, though for electrons only narrowly without the gaps of over 5 eV, but those between two metals on one substrate didn't: they were 0.44 eV off against 0.38, though 70% of those measured at 0.2 eV or more had the right sign. The works were compared with those of 62 pairs, mostly from liquid drops on ceramics or glass and then raised by 28% (the median by which the solid metals' calculated surface energies exceed their liquids' measured surface tensions), and were 0.76 J/m² too high on average, most of all on nitrides, SiC and diamond, and their differences were worse than predicting none (1.04 against 0.54 J/m²). The dipole is unchecked. Where two metals' barriers were calculated to differ by 0.65 eV or more, the measured difference was typically a third of that, so a ranking of metals is the calculation's, and may not hold in real contacts. The 25 electron barriers that were calculated at 0.6 eV or less, with 1.5 eV or more for holes, were 0.5 eV too low on average. About a fifth of the library was added after this comparison: most of its magnets, ordered alloys and semimetals, every crystal of over 24 atoms, and those with Pr, Nd or a noble gas. Eleven electron barriers with those metals, seven of them Cr's, were then 0.77 eV off, or 0.43 without Cr on BN, which was 2.2 eV too low. Three more were stopped unfinished.", "properties": {"electron barrier": {"bar": "missed, with an error in a change of substrate of 0.63 eV, against a bar of 0.40 and 1.31 for predicting no change", "least_change_taken_as_resolved": "0.65 eV"}, "hole barrier": {"bar": "missed, with an error in a change of substrate of 0.80 eV, against a bar of 0.40 and 1.71 for predicting no change", "least_change_taken_as_resolved": "0.8 eV"}}, "failed": {"a barrier's change between two metals on one substrate": "an error of 0.44 eV, against a bar of 0.40 and 0.38 for predicting no change", "work of separation": "an error in a change of 1.04 J/m², against a bar of 0.45 and 0.54 for predicting no change"}}, "known_limit": "Against measurements of liquid metals on crystals with a gap, this method's works of separation did worse than predicting no change. They are those of ideal, clean faces, and can be many times the measured ones, above all on diamond, SiC and nitrides. Our DFT code often warns that a k-mesh, which is shifted off Γ, lacks the crystal's symmetry. For 107 bulk crystals with that warning, the HSE06 gaps were within 0.1 eV of VASP's. Its effect on the slabs is untested.", "warnings": ["r²SCAN often makes a magnetic metal's moments too large, as it may MnPt's.", "Nothing tests how far the two crystals would react in time, or whether this interface could be grown. Other faces, endings or oxygen contents can give very different values."], "substrate": {"formula": "BN", "space_group": "F-43m", "lattice_lengths_A": [3.611, 3.611, 3.611], "face": "(110)", "cells_in_the_ending": 1, "outer_planes_before_relaxing": "BN, BN at 1.3 Å, BN at 2.6 Å", "on_the_relaxed_bare_face": "each element's outermost atom lies at a depth of 0.0 Å for N and 0.2 Å for B", "hse06_gap_eV": 5.79, "r2scan_rvv10_gap_without_spin_orbit_coupling_eV": 4.96, "spin_orbit_coupling_included": false, "bare_ionisation_energy_eV": 7.97, "bare_electron_affinity_eV": 2.18}, "film": {"formula": "MnPt", "space_group": "P4/mmm", "lattice_lengths_A": [2.826, 2.826, 3.649], "face": "(110)", "cells_in_the_ending": 1, "outer_planes_before_relaxing": "MnPt, MnPt at 2.0 Å", "on_the_relaxed_bare_face": "each element's outermost atom lies at a depth of 0.0 Å for Mn and 0.2 Å for Pt", "note": "The lattice lengths are the unstrained crystal's, and the bare levels the strained film's.", "bare_work_function_eV": 4.72}, "fit": "2 cells of MnPt(110) on 3 of BN(110), with [001] along [001], in 27.7 Å² and 90 atoms; the film is strained by −1.1% and −4.2% in the plane and +2.9% along its normal", "values": {"electron_barrier_eV": 3.23, "hole_barrier_eV": 2.56, "work_of_separation_J_per_m2": 1.88, "shortest_distance_across_A": 2.0, "interface_dipole_eV": -0.69}, "standard_errors": {}, "definitions": {"electron_barrier_eV": "The substrate's conduction edge less the Fermi level.", "hole_barrier_eV": "The Fermi level less the substrate's valence edge.", "work_of_separation_J_per_m2": "The energy to part the interface into two relaxed slabs, with the film still strained.", "shortest_distance_across_A": "The shortest distance between an atom of the substrate and one of the film.", "interface_dipole_eV": "How far joining raises the film's levels against the substrate's, from where a common vacuum level puts them."}, "search": ["the learned potential PET-MAD, with D3's dispersion, relaxed 32 placings, and has a work of separation of 2.54 J/m² for this one", "BN ends, before relaxing and in one cell of its face, in BN, BN at 1.3 Å, BN at 2.6 Å", "MnPt ends, before relaxing and in one cell of its face, in MnPt, MnPt at 2.0 Å", "MnPt's (110) is (100) on the fcc-like axes that are often used for it", "the potential has no spin, and was given V in place of Mn", "in the search, magnetic MnPt kept its bulk's structure throughout"], "other_endings": [], "bonding": "shortest distance across 2.00 Å (Mn–N, the film's atom first); contacts within 1.17 times their covalent radii and 0.7 Å of both atoms' shortest: Mn–N 10.8 per nm² at 2.00–2.26 Å, Pt–B 7.2 per nm² at 2.30–2.31 Å, Mn–B 3.6 per nm² at 2.39 Å", "magnetism": ["bulk MnPt is antiferromagnetic, with 4.0 µB on Mn, which came lowest from 6 collinear starts in VASP's r²SCAN before it was relaxed, by 72 meV for each magnetic atom; longer and non-collinear orders weren't tried, and the real crystal's may differ", "in our DFT code's spheres, which differ from VASP's, its magnetic atoms nearest the interface have 3.4 to 3.8 µB on Mn, against 4.2 µB on Mn at the bare face; inside the slab they have 4.0 µB on Mn", "MnPt's cells are counted as magnetic ones, and its slab's moments needn't cancel", "with spins started as in the bulk, the joined cell has −1.2 µB, and its parts 0.0"], "moments_of_the_structures_atoms_bohr_magnetons": [-0.0, -0.0, 0.0, -0.0, -0.0, -0.0, -0.0, -0.0, -0.0, -0.0, -0.0, -0.0, -0.0, -0.0, -0.0, -0.0, -0.0, -0.0, -0.0, -0.0, -0.03, -0.02, -0.0, -0.0, -0.0, -0.0, -0.0, -0.0, -0.0, -0.0, -0.0, -0.0, -0.0, -0.0, -0.0, -0.0, -0.0, -0.0, -0.0, -0.0, -0.0, -0.0, -0.03, -0.03, -0.0, -0.0, -0.0, -0.0, 0.0, -0.0, -0.0, 0.0, -0.0, -0.0, -0.0, -0.0, -0.0, -0.0, -0.0, -0.0, -0.0, -0.0, -0.0, -0.0, -0.0, -0.03, -0.08, -4.15, 3.99, 0.03, -0.06, -3.96, 3.93, 0.02, -0.09, -3.97, 3.8, 0.05, -0.08, -4.15, 3.99, 0.03, -0.06, -3.96, 3.95, 0.02, -0.09, -3.97, 3.41, 0.05], "structure": {"cell_A": [[0.0, 3.611, 0.0], [-7.659, 0.0, 0.0], [0.0, 0.0, 38.4]], "symbols": "B N B N B N B N B N B N B N B N B N B N B N B N B N B N B N B N B N B N B N B N B N B N B N B N B N B N B N B N B N B N B N B N B N Pt Mn Mn Pt Pt Mn Mn Pt Pt Mn Mn Pt Pt Mn Mn Pt Pt Mn Mn Pt Pt Mn Mn Pt", "substrate_atoms": 66, "positions_from_the_learned_potential_A": [[-5.11, 3.42, 6.95], [-3.83, 2.76, 6.73], [-3.83, 1.8, 7.95], [-5.11, 0.92, 7.97], [-5.11, 3.61, 9.3], [-3.83, 2.71, 9.28], [-3.83, 1.81, 10.55], [-5.11, 0.9, 10.55], [-5.11, 3.61, 11.82], [-3.83, 2.71, 11.82], [-3.83, 1.81, 13.1], [-5.11, 0.9, 13.1], [-5.11, 0.0, 14.38], [-3.83, 2.71, 14.38], [-3.83, 1.81, 15.65], [-5.11, 0.9, 15.65], [-5.1, 0.0, 16.92], [-3.83, 2.71, 16.93], [-3.83, 1.8, 18.22], [-5.11, 0.92, 18.22], [-5.15, 3.55, 19.45], [-3.83, 2.75, 19.44], [-2.55, 3.42, 6.95], [-1.28, 2.76, 6.73], [-1.28, 1.8, 7.95], [-2.55, 0.92, 7.97], [-2.55, 3.61, 9.3], [-1.28, 2.71, 9.28], [-1.28, 1.81, 10.55], [-2.55, 0.9, 10.55], [-2.55, 3.61, 11.82], [-1.28, 2.71, 11.82], [-1.28, 1.81, 13.1], [-2.55, 0.9, 13.1], [-2.55, 0.0, 14.38], [-1.28, 2.71, 14.38], [-1.28, 1.81, 15.65], [-2.55, 0.9, 15.65], [-2.56, 0.0, 16.92], [-1.28, 2.71, 16.92], [-1.27, 1.79, 18.19], [-2.55, 0.92, 18.22], [-2.51, 3.55, 19.45], [-1.23, 2.73, 19.41], [-0.0, 3.42, 6.95], [-6.38, 2.76, 6.73], [-6.38, 1.8, 7.95], [-0.0, 0.92, 7.97], [-7.66, 3.61, 9.3], [-6.38, 2.71, 9.28], [-6.38, 1.81, 10.55], [-7.66, 0.9, 10.55], [0.0, 3.61, 11.82], [-6.38, 2.71, 11.82], [-6.38, 1.81, 13.1], [-7.66, 0.9, 13.1], [-7.66, 0.0, 14.38], [-6.38, 2.71, 14.38], [-6.38, 1.81, 15.65], [0.0, 0.9, 15.65], [-7.66, 3.6, 16.89], [-6.38, 2.71, 16.92], [-6.38, 1.79, 18.19], [-7.66, 0.93, 18.18], [-7.66, 3.49, 19.23], [-6.43, 2.73, 19.42], [-7.66, 0.82, 31.67], [-5.74, 2.62, 31.67], [-7.66, 2.62, 29.61], [-5.74, 0.82, 29.61], [-7.66, 0.82, 27.56], [-5.74, 2.62, 27.56], [-7.66, 2.62, 25.5], [-5.74, 0.82, 25.5], [-7.66, 0.82, 23.45], [-5.74, 2.62, 23.45], [-7.66, 2.62, 21.39], [-5.74, 0.82, 21.39], [-3.83, 0.82, 31.67], [-1.91, 2.62, 31.67], [-3.83, 2.62, 29.61], [-1.91, 0.82, 29.61], [-3.83, 0.82, 27.56], [-1.91, 2.62, 27.56], [-3.83, 2.62, 25.5], [-1.91, 0.82, 25.5], [-3.83, 0.82, 23.45], [-1.91, 2.62, 23.45], [-3.83, 2.62, 21.39], [-1.91, 0.82, 21.39]], "relaxed_positions_A": [[-5.11, 3.42, 6.95], [-3.83, 2.76, 6.73], [-3.83, 1.8, 7.95], [-5.11, 0.92, 7.97], [-5.11, 3.61, 9.3], [-3.83, 2.71, 9.28], [-3.83, 1.81, 10.55], [-5.11, 0.9, 10.55], [-5.11, 3.61, 11.82], [-3.83, 2.71, 11.82], [-3.83, 1.81, 13.1], [-5.11, 0.9, 13.1], [-5.11, 0.0, 14.38], [-3.83, 2.71, 14.38], [-3.83, 1.81, 15.65], [-5.11, 0.9, 15.65], [-5.1, -0.0, 16.94], [-3.83, 2.71, 16.94], [-3.83, 1.8, 18.25], [-5.11, 0.91, 18.24], [-5.13, 3.54, 19.47], [-3.83, 2.74, 19.46], [-2.55, 3.42, 6.95], [-1.28, 2.76, 6.73], [-1.28, 1.8, 7.95], [-2.55, 0.92, 7.97], [-2.55, 3.61, 9.3], [-1.28, 2.71, 9.28], [-1.28, 1.81, 10.55], [-2.55, 0.9, 10.55], [-2.55, 3.61, 11.82], [-1.28, 2.71, 11.82], [-1.28, 1.81, 13.1], [-2.55, 0.9, 13.1], [-2.55, 0.0, 14.38], [-1.28, 2.71, 14.38], [-1.28, 1.81, 15.65], [-2.55, 0.9, 15.65], [-2.56, -0.0, 16.94], [-1.28, 2.71, 16.92], [-1.29, 1.79, 18.21], [-2.55, 0.91, 18.24], [-2.53, 3.54, 19.48], [-1.23, 2.74, 19.42], [-0.0, 3.42, 6.95], [-6.38, 2.76, 6.73], [-6.38, 1.8, 7.95], [-0.0, 0.92, 7.97], [-7.66, 3.61, 9.3], [-6.38, 2.71, 9.28], [-6.38, 1.81, 10.55], [-7.66, 0.9, 10.55], [0.0, 3.61, 11.82], [-6.38, 2.71, 11.82], [-6.38, 1.81, 13.1], [-7.66, 0.9, 13.1], [-7.66, 0.0, 14.38], [-6.38, 2.71, 14.38], [-6.38, 1.81, 15.65], [0.0, 0.9, 15.65], [-7.66, 3.6, 16.89], [-6.38, 2.7, 16.92], [-6.37, 1.79, 18.21], [-7.66, 0.92, 18.18], [-7.66, 3.47, 19.19], [-6.43, 2.74, 19.42], [-7.66, 0.54, 31.8], [-5.75, 2.35, 31.8], [-7.66, 2.35, 29.74], [-5.75, 0.54, 29.74], [-7.66, 0.54, 27.69], [-5.75, 2.35, 27.69], [-7.66, 2.34, 25.6], [-5.76, 0.54, 25.65], [-7.66, 0.55, 23.57], [-5.76, 2.34, 23.56], [-7.67, 2.25, 21.25], [-5.72, 0.53, 21.62], [-3.83, 0.54, 31.8], [-1.92, 2.35, 31.8], [-3.83, 2.35, 29.74], [-1.92, 0.54, 29.74], [-3.83, 0.54, 27.69], [-1.92, 2.35, 27.69], [-3.83, 2.35, 25.62], [-1.91, 0.54, 25.65], [-3.83, 0.54, 23.61], [-1.91, 2.34, 23.57], [-3.83, 2.28, 21.41], [-1.95, 0.53, 21.62]], "largest_force_eV_per_A": 0.056}, "run_times": ["structure search with the learned potential PET-MAD and D3 (90 atoms): 240 s on 16 vCPUs (AMD EPYC).", "r²SCAN+rVV10 potentials and edges of a bulk crystal in our DFT code (2 atoms): 5 s on 16 vCPUs (AMD EPYC).", "HSE06 band edges of a bulk crystal in our DFT code (2 atoms): 6 s on 16 vCPUs (AMD EPYC).", "r²SCAN+rVV10 relaxation of a slab in our DFT code, 4 runs (24 to 90 atoms): 28 to 699 s each on 16 vCPUs (AMD EPYC, Intel Xeon).", "r²SCAN+rVV10 single point of a slab in our DFT code, 3 runs (24 to 90 atoms): 25 to 185 s each on 16 vCPUs (AMD EPYC)."]}